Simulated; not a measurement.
{"material": "R-3c Ni₃C(11-23) on P2/c InNbO₄(010)", "family": "metals on semiconductors and insulators", "design": {"substrate": "InNbO4", "film": "Ni3C", "fit": 1}, "method": "One abrupt interface between two stoichiometric slabs in vacuum, at 0 K, with the film strained to the substrate. Indices are on the axes of each space group's standard setting. Each crystal was relaxed beforehand in r²SCAN+rVV10 in VASP. The learned potential PET-MAD ranked its faces and endings, and with D3 chose the arrangement, and but for magnetic metals and some other magnets set the film's thinning and inner displacements and each slab's far face, which DFT holds as they are. r²SCAN+rVV10 in our DFT code (PAW, 480 eV, dipole correction) relaxed up to 6 Å on each side of the interface, and the same atoms of each slab alone, for up to three pairs of endings. The values are those of the pair with the highest work of separation less the cost of its two cuts, which is the potential's less what the bare slabs gain in DFT. Band edges are those of the unstrained bulk crystals in HSE06, plus any spin–orbit shift from r²SCAN in VASP, lined up by the atoms' potentials in each slab's middle, and followed to the interface along any field there.", "check_against_measurements": {"summary": "The barriers were compared with published measurements on 249 pairs, whatever face was measured and with a pair's two barriers related by its measured gap, and were 0.45 eV off for electrons and 0.53 for holes (root mean square), with the largest misses on wide gaps. Their differences between two substrates under one metal beat predicting none, though for electrons only narrowly without the gaps of over 5 eV, but those between two metals on one substrate didn't: they were 0.44 eV off against 0.38, though 70% of those measured at 0.2 eV or more had the right sign. The works were compared with those of 62 pairs, mostly from liquid drops on ceramics or glass and then raised by 28% (the median by which the solid metals' calculated surface energies exceed their liquids' measured surface tensions), and were 0.76 J/m² too high on average, most of all on nitrides, SiC and diamond, and their differences were worse than predicting none (1.04 against 0.54 J/m²). The dipole is unchecked. Where two metals' barriers were calculated to differ by 0.65 eV or more, the measured difference was typically a third of that, so a ranking of metals is the calculation's, and may not hold in real contacts. The 25 electron barriers that were calculated at 0.6 eV or less, with 1.5 eV or more for holes, were 0.5 eV too low on average. About a fifth of the library was added after this comparison: most of its magnets, ordered alloys and semimetals, every crystal of over 24 atoms, and those with Pr, Nd or a noble gas. Eleven electron barriers with those metals, seven of them Cr's, were then 0.77 eV off, or 0.43 without Cr on BN, which was 2.2 eV too low. Three more were stopped unfinished.", "properties": {"electron barrier": {"bar": "missed, with an error in a change of substrate of 0.63 eV, against a bar of 0.40 and 1.31 for predicting no change", "least_change_taken_as_resolved": "0.65 eV"}, "hole barrier": {"bar": "missed, with an error in a change of substrate of 0.80 eV, against a bar of 0.40 and 1.71 for predicting no change", "least_change_taken_as_resolved": "0.8 eV"}}, "failed": {"a barrier's change between two metals on one substrate": "an error of 0.44 eV, against a bar of 0.40 and 0.38 for predicting no change", "work of separation": "an error in a change of 1.04 J/m², against a bar of 0.45 and 0.54 for predicting no change"}}, "known_limit": "Against measurements of liquid metals on crystals with a gap, this method's works of separation did worse than predicting no change. They are those of ideal, clean faces, and can be many times the measured ones, above all on diamond, SiC and nitrides.", "warnings": ["Nothing tests how far the two crystals would react in time, or whether this interface could be grown. Other faces, endings or oxygen contents can give very different values."], "substrate": {"formula": "InNbO4", "space_group": "P2/c", "lattice_lengths_A": [4.849, 5.783, 5.146], "face": "(010)", "cells_in_the_ending": 1, "outer_planes_before_relaxing": "O₂, In at 0.4 Å, Nb at 1.2 Å, O₂ at 1.6 Å", "on_the_relaxed_bare_face": "each element's outermost atom lies at a depth of 0.0 Å for O, 0.6 Å for In and 1.1 Å for Nb", "hse06_gap_eV": 4.87, "r2scan_rvv10_gap_without_spin_orbit_coupling_eV": 3.82, "spin_orbit_coupling_included": true, "bare_ionisation_energy_eV": 8.01, "bare_electron_affinity_eV": 3.14}, "film": {"formula": "Ni3C", "space_group": "R-3c", "lattice_lengths_A": [4.548, 4.548, 12.779], "face": "(11-23)", "cells_in_the_ending": 1, "outer_planes_before_relaxing": "Ni₃C, Ni₃ at 0.4 Å, C at 1.2 Å, Ni₃C at 2.1 Å", "on_the_relaxed_bare_face": "each element's outermost atom lies at a depth of 0.0 Å for C and 0.0 Å for Ni", "note": "The lattice lengths are the unstrained crystal's, and the bare levels the strained film's.", "bare_work_function_eV": 5.15}, "fit": "2 cells of Ni₃C(11-23) on 3 of InNbO₄(010), with [01-1-1] along [100], in 74.9 Å² and 240 atoms; the film is strained by +2.2% and −3.7% in the plane and +0.7% along its normal", "values": {"electron_barrier_eV": 1.28, "hole_barrier_eV": 3.59, "work_of_separation_J_per_m2": 1.49, "shortest_distance_across_A": 1.93, "interface_dipole_eV": 0.73}, "standard_errors": {"electron_barrier_eV": 0.01, "hole_barrier_eV": 0.01, "interface_dipole_eV": 0.1, "shortest_distance_across_A": 0.32}, "definitions": {"electron_barrier_eV": "The substrate's conduction edge less the Fermi level.", "hole_barrier_eV": "The Fermi level less the substrate's valence edge.", "work_of_separation_J_per_m2": "The energy to part the interface into two relaxed slabs, with the film still strained.", "shortest_distance_across_A": "The shortest distance between an atom of the substrate and one of the film.", "interface_dipole_eV": "How far joining raises the film's levels against the substrate's, from where a common vacuum level puts them.", "standard_errors": "Rough allowances for tied endings, a field in a slab, charge in r²SCAN's bands or a semimetal's gap on the k-mesh. They aren't statistical, and leave out the method's own error."}, "search": ["the learned potential PET-MAD, with D3's dispersion, relaxed 32 placings of 2 pairs of endings, and has a work of separation of 1.62 J/m² for this one", "InNbO₄ ends, before relaxing and in one cell of its face, in O₂, In at 0.4 Å, Nb at 1.2 Å, O₂ at 1.6 Å", "Ni₃C ends, before relaxing and in one cell of its face, in Ni₃C, Ni₃ at 0.4 Å, C at 1.2 Å, Ni₃C at 2.1 Å"], "other_endings": ["in the same DFT with Ni₃C ending in C, Ni₃C at 0.9 Å, Ni₃ at 1.2 Å, C at 2.0 Å, which ranks 0.01 J/m² behind: electron barrier 1.31 eV, hole barrier 3.56 eV, dipole +0.94 eV and work of separation 1.49 J/m², with a bare work function of 5.39 eV for Ni₃C and C–O nearest across (its joined cell's furthest atom, of O, moved 0.62 Å; less sure, for the start of a reaction or of mixing)", "another pair of endings ties with the first, in this ranking or in the potential's alone, so its values could have come first"], "bonding": "shortest distance across 1.93 Å (Ni–O, the film's atom first); contacts within 1.17 times their covalent radii and 0.7 Å of both atoms' shortest: Ni–O 12.0 per nm² at 1.93–2.15 Å, Ni–In 6.7 per nm² at 2.50–2.75 Å", "structure": {"cell_A": [[4.849, 0.0, 0.0], [0.276, 15.436, 0.0], [0.0, 0.0, 48.0]], "symbols": "O O In Nb O O O O Nb In O O O O In Nb O O O O Nb In O O O O In Nb O O O O Nb In O O O O In Nb O O O O Nb In O O O O In Nb O O O O Nb In O O O O In Nb O O O O Nb In O O O O In Nb O O O O Nb In O O O O In Nb O O O O Nb In O O O O In Nb O O O O Nb In O O O O In Nb O O O O Nb In O O O O In Nb O O O O Nb In O O O O In Nb O O O O Nb In O O C Ni Ni Ni C Ni Ni Ni C Ni Ni Ni C Ni Ni Ni C Ni Ni Ni C Ni Ni Ni C Ni Ni Ni C Ni Ni Ni C Ni Ni Ni C Ni Ni Ni C Ni Ni Ni C Ni Ni Ni C Ni Ni Ni C Ni Ni Ni C Ni Ni Ni C Ni Ni Ni C Ni Ni Ni C Ni Ni Ni C Ni Ni Ni C Ni Ni Ni C Ni Ni Ni C Ni Ni Ni C Ni Ni Ni C Ni Ni Ni", "substrate_atoms": 144, "positions_from_the_learned_potential_A": [[1.3, 2.28, 6.8], [3.59, 0.3, 6.79], [4.91, 3.87, 7.38], [2.44, 1.29, 7.89], [1.45, 4.9, 8.45], [3.53, 2.83, 8.45], [3.49, 0.29, 9.59], [1.41, 2.29, 9.59], [2.49, 3.86, 10.08], [0.02, 1.29, 10.83], [3.74, 3.07, 11.24], [1.25, 4.65, 11.24], [1.2, 2.07, 12.57], [3.69, 0.51, 12.57], [4.92, 3.86, 12.95], [2.45, 1.29, 13.75], [1.47, 4.83, 14.2], [3.52, 2.89, 14.2], [3.48, 0.31, 15.37], [1.42, 2.26, 15.37], [2.49, 3.86, 15.82], [4.87, 1.29, 16.63], [3.74, 3.08, 17.0], [1.25, 4.64, 17.0], [1.2, 2.07, 18.36], [3.69, 0.51, 18.36], [4.92, 3.86, 18.73], [2.45, 1.29, 19.54], [1.47, 4.83, 19.98], [3.52, 2.89, 19.98], [3.48, 0.31, 21.16], [1.42, 2.26, 21.16], [2.49, 3.86, 21.6], [4.87, 1.29, 22.41], [3.74, 3.08, 22.78], [1.25, 4.64, 22.78], [1.19, 2.07, 24.16], [3.67, 0.49, 24.14], [0.1, 3.89, 24.48], [2.46, 1.31, 25.3], [1.5, 4.8, 25.83], [3.58, 2.86, 25.72], [3.43, 0.29, 26.91], [1.54, 2.28, 27.01], [2.63, 3.89, 27.38], [0.05, 1.22, 27.98], [4.01, 3.13, 28.4], [1.77, 4.79, 28.81], [1.39, 7.43, 6.8], [3.68, 5.45, 6.79], [5.01, 9.01, 7.38], [2.53, 6.44, 7.89], [1.54, 10.04, 8.45], [3.62, 7.97, 8.45], [3.58, 5.43, 9.59], [1.5, 7.44, 9.59], [2.59, 9.01, 10.08], [0.12, 6.43, 10.83], [3.83, 8.22, 11.24], [1.34, 9.79, 11.24], [1.3, 7.21, 12.57], [3.78, 5.65, 12.57], [5.01, 9.0, 12.95], [2.54, 6.43, 13.75], [1.56, 9.98, 14.2], [3.61, 8.03, 14.2], [3.57, 5.46, 15.37], [1.51, 7.4, 15.37], [2.59, 9.0, 15.82], [4.96, 6.43, 16.63], [3.83, 8.23, 17.0], [1.34, 9.78, 17.0], [1.3, 7.21, 18.36], [3.78, 5.65, 18.36], [5.01, 9.0, 18.73], [2.54, 6.43, 19.54], [1.56, 9.98, 19.98], [3.61, 8.03, 19.98], [3.57, 5.46, 21.16], [1.51, 7.4, 21.16], [2.59, 9.0, 21.6], [4.96, 6.43, 22.41], [3.83, 8.23, 22.78], [1.34, 9.78, 22.78], [1.28, 7.18, 24.15], [3.77, 5.64, 24.12], [5.01, 8.99, 24.46], [2.55, 6.43, 25.31], [1.53, 9.96, 25.74], [3.57, 8.06, 25.69], [3.69, 5.48, 26.86], [1.47, 7.38, 26.94], [2.54, 8.99, 27.31], [0.17, 6.36, 28.25], [3.78, 8.13, 28.39], [1.46, 9.83, 28.65], [1.48, 12.57, 6.8], [3.77, 10.59, 6.79], [5.1, 14.16, 7.38], [2.63, 11.58, 7.89], [1.63, 15.19, 8.45], [3.72, 13.12, 8.45], [3.67, 10.58, 9.59], [1.59, 12.58, 9.59], [2.68, 14.15, 10.08], [0.21, 11.58, 10.83], [3.92, 13.36, 11.24], [1.43, 14.94, 11.24], [1.39, 12.36, 12.57], [3.87, 10.8, 12.57], [5.1, 14.15, 12.95], [2.63, 11.58, 13.75], [1.65, 15.12, 14.2], [3.71, 13.18, 14.2], [3.66, 10.6, 15.37], [1.6, 12.55, 15.37], [2.68, 14.15, 15.82], [5.06, 11.58, 16.63], [3.92, 13.37, 17.0], [1.43, 14.93, 17.0], [1.39, 12.36, 18.36], [3.87, 10.8, 18.36], [5.1, 14.15, 18.73], [2.63, 11.58, 19.54], [1.65, 15.12, 19.98], [3.71, 13.18, 19.98], [3.66, 10.6, 21.16], [1.6, 12.55, 21.16], [2.68, 14.15, 21.6], [5.06, 11.58, 22.41], [3.92, 13.37, 22.78], [1.43, 14.93, 22.78], [1.37, 12.36, 24.16], [3.87, 10.8, 24.14], [5.1, 14.15, 24.48], [2.63, 11.56, 25.31], [1.55, 15.18, 25.82], [3.67, 13.19, 25.76], [3.65, 10.63, 26.94], [1.55, 12.51, 26.94], [2.62, 14.1, 27.33], [4.98, 11.61, 28.24], [3.84, 13.49, 28.59], [1.46, 14.79, 28.68], [2.9, 9.54, 41.21], [4.67, 14.29, 40.52], [0.47, 11.52, 40.47], [1.32, 9.06, 40.55], [3.06, 15.12, 40.51], [2.93, 11.02, 40.26], [2.29, 13.49, 40.24], [3.76, 8.33, 40.27], [0.69, 13.01, 39.49], [4.78, 10.02, 38.61], [3.24, 15.17, 38.59], [3.97, 12.65, 38.55], [3.18, 10.99, 38.41], [0.84, 14.48, 38.24], [2.41, 9.3, 38.25], [1.58, 11.93, 38.2], [0.83, 8.89, 37.42], [2.65, 13.61, 36.59], [3.39, 11.0, 36.56], [4.11, 8.49, 36.55], [1.03, 14.54, 36.41], [0.98, 10.35, 36.25], [0.26, 12.86, 36.25], [1.71, 7.76, 36.21], [3.53, 12.46, 35.41], [2.78, 9.44, 34.62], [1.24, 14.56, 34.55], [1.96, 12.05, 34.55], [1.18, 10.37, 34.4], [3.68, 13.9, 34.21], [0.41, 8.7, 34.26], [4.43, 11.33, 34.21], [3.65, 8.3, 33.43], [0.65, 13.0, 32.6], [1.38, 10.42, 32.56], [2.16, 7.87, 32.43], [3.9, 13.94, 32.32], [3.79, 9.79, 32.31], [3.09, 12.26, 32.28], [2.26, 14.86, 32.2], [1.57, 11.94, 31.33], [0.79, 8.82, 30.46], [3.98, 13.95, 30.5], [4.78, 11.42, 30.72], [4.06, 9.75, 30.51], [1.53, 13.36, 30.21], [3.25, 8.14, 30.21], [2.43, 10.65, 30.23], [0.33, 1.82, 41.21], [2.11, 6.57, 40.52], [2.76, 3.8, 40.47], [3.61, 1.34, 40.55], [0.49, 7.41, 40.51], [0.36, 3.3, 40.26], [4.58, 5.77, 40.24], [1.2, 0.61, 40.27], [2.97, 5.29, 39.49], [2.21, 2.3, 38.61], [0.67, 7.45, 38.59], [1.41, 4.93, 38.55], [0.62, 3.27, 38.41], [3.13, 6.76, 38.24], [4.7, 1.58, 38.25], [3.87, 4.21, 38.2], [3.12, 1.17, 37.42], [4.94, 5.89, 36.59], [0.83, 3.28, 36.56], [1.55, 0.77, 36.55], [3.32, 6.82, 36.41], [3.26, 2.63, 36.25], [2.54, 5.15, 36.25], [4.0, 0.04, 36.21], [0.97, 4.74, 35.41], [0.21, 1.72, 34.59], [3.52, 6.83, 34.55], [4.24, 4.32, 34.55], [3.46, 2.65, 34.4], [1.11, 6.19, 34.21], [2.68, 0.99, 34.24], [1.84, 3.59, 34.22], [1.1, 0.58, 33.39], [2.91, 5.26, 32.62], [3.61, 2.72, 32.55], [4.38, 0.17, 32.53], [1.32, 6.21, 32.33], [1.21, 2.04, 32.21], [0.53, 4.52, 32.26], [4.63, 7.29, 32.22], [3.81, 4.17, 31.34], [3.04, 1.08, 30.66], [1.59, 6.17, 30.51], [2.21, 3.68, 30.5], [1.49, 1.98, 30.38], [4.01, 5.79, 30.53], [0.63, 0.37, 30.28], [4.66, 2.86, 30.26]], "relaxed_positions_A": [[1.3, 2.28, 6.8], [3.59, 0.3, 6.79], [4.91, 3.87, 7.38], [2.44, 1.29, 7.89], [1.45, 4.9, 8.45], [3.53, 2.83, 8.45], [3.49, 0.29, 9.59], [1.41, 2.29, 9.59], [2.49, 3.86, 10.08], [0.02, 1.29, 10.83], [3.74, 3.07, 11.24], [1.25, 4.65, 11.24], [1.2, 2.07, 12.57], [3.69, 0.51, 12.57], [4.92, 3.86, 12.95], [2.45, 1.29, 13.75], [1.47, 4.83, 14.2], [3.52, 2.89, 14.2], [3.48, 0.31, 15.37], [1.42, 2.26, 15.37], [2.49, 3.86, 15.82], [4.87, 1.29, 16.63], [3.74, 3.08, 17.0], [1.25, 4.64, 17.0], [1.2, 2.07, 18.36], [3.69, 0.51, 18.36], [4.92, 3.86, 18.73], [2.45, 1.29, 19.54], [1.47, 4.83, 19.98], [3.52, 2.89, 19.98], [3.48, 0.31, 21.16], [1.42, 2.26, 21.16], [2.49, 3.86, 21.6], [4.87, 1.29, 22.41], [3.74, 3.08, 22.78], [1.25, 4.64, 22.78], [1.19, 2.08, 24.16], [3.66, 0.49, 24.13], [0.1, 3.89, 24.51], [2.46, 1.32, 25.32], [1.49, 4.82, 25.83], [3.56, 2.88, 25.73], [3.45, 0.3, 26.9], [1.52, 2.27, 27.04], [2.61, 3.9, 27.4], [-0.01, 1.25, 28.07], [4.01, 3.21, 28.41], [1.8, 4.85, 28.83], [1.39, 7.43, 6.8], [3.68, 5.45, 6.79], [5.01, 9.01, 7.38], [2.53, 6.44, 7.89], [1.54, 10.04, 8.45], [3.62, 7.97, 8.45], [3.58, 5.43, 9.59], [1.5, 7.44, 9.59], [2.59, 9.01, 10.08], [0.12, 6.43, 10.83], [3.83, 8.22, 11.24], [1.34, 9.79, 11.24], [1.3, 7.21, 12.57], [3.78, 5.65, 12.57], [5.01, 9.0, 12.95], [2.54, 6.43, 13.75], [1.56, 9.98, 14.2], [3.61, 8.03, 14.2], [3.57, 5.46, 15.37], [1.51, 7.4, 15.37], [2.59, 9.0, 15.82], [4.96, 6.43, 16.63], [3.83, 8.23, 17.0], [1.34, 9.78, 17.0], [1.3, 7.21, 18.36], [3.78, 5.65, 18.36], [5.01, 9.0, 18.73], [2.54, 6.43, 19.54], [1.56, 9.98, 19.98], [3.61, 8.03, 19.98], [3.57, 5.46, 21.16], [1.51, 7.4, 21.16], [2.59, 9.0, 21.6], [4.96, 6.43, 22.41], [3.83, 8.23, 22.78], [1.34, 9.78, 22.78], [1.28, 7.19, 24.13], [3.77, 5.64, 24.11], [5.01, 8.99, 24.48], [2.55, 6.43, 25.31], [1.52, 9.98, 25.74], [3.57, 8.05, 25.7], [3.68, 5.5, 26.85], [1.45, 7.4, 26.9], [2.53, 9.01, 27.31], [0.16, 6.4, 28.24], [3.72, 8.11, 28.41], [1.44, 9.76, 28.68], [1.48, 12.57, 6.8], [3.77, 10.59, 6.79], [5.1, 14.16, 7.38], [2.63, 11.58, 7.89], [1.63, 15.19, 8.45], [3.72, 13.12, 8.45], [3.67, 10.58, 9.59], [1.59, 12.58, 9.59], [2.68, 14.15, 10.08], [0.21, 11.58, 10.83], [3.92, 13.36, 11.24], [1.43, 14.94, 11.24], [1.39, 12.36, 12.57], [3.87, 10.8, 12.57], [5.1, 14.15, 12.95], [2.63, 11.58, 13.75], [1.65, 15.12, 14.2], [3.71, 13.18, 14.2], [3.66, 10.6, 15.37], [1.6, 12.55, 15.37], [2.68, 14.15, 15.82], [5.06, 11.58, 16.63], [3.92, 13.37, 17.0], [1.43, 14.93, 17.0], [1.39, 12.36, 18.36], [3.87, 10.8, 18.36], [5.1, 14.15, 18.73], [2.63, 11.58, 19.54], [1.65, 15.12, 19.98], [3.71, 13.18, 19.98], [3.66, 10.6, 21.16], [1.6, 12.55, 21.16], [2.68, 14.15, 21.6], [5.06, 11.58, 22.41], [3.92, 13.37, 22.78], [1.43, 14.93, 22.78], [1.38, 12.37, 24.14], [3.86, 10.79, 24.13], [5.09, 14.16, 24.51], [2.63, 11.57, 25.31], [1.56, 15.19, 25.82], [3.68, 13.18, 25.76], [3.64, 10.63, 26.94], [1.54, 12.51, 26.93], [2.61, 14.11, 27.33], [4.99, 11.62, 28.27], [3.83, 13.51, 28.61], [1.47, 14.77, 28.7], [2.9, 9.51, 41.24], [4.67, 14.26, 40.55], [0.47, 11.49, 40.5], [1.32, 9.03, 40.58], [3.06, 15.1, 40.54], [2.93, 10.99, 40.29], [2.29, 13.46, 40.27], [3.76, 8.3, 40.3], [0.69, 12.98, 39.52], [4.78, 9.99, 38.64], [3.24, 15.14, 38.62], [3.97, 12.62, 38.58], [3.18, 10.96, 38.43], [0.84, 14.45, 38.27], [2.41, 9.27, 38.28], [1.58, 11.9, 38.23], [0.83, 8.86, 37.45], [2.65, 13.58, 36.62], [3.39, 10.97, 36.59], [4.11, 8.46, 36.58], [1.03, 14.51, 36.43], [0.98, 10.32, 36.28], [0.26, 12.83, 36.28], [1.71, 7.73, 36.24], [3.53, 12.43, 35.44], [2.78, 9.4, 34.65], [1.24, 14.53, 34.58], [1.96, 12.02, 34.59], [1.19, 10.35, 34.42], [3.68, 13.88, 34.25], [0.4, 8.68, 34.3], [4.43, 11.28, 34.24], [3.66, 8.28, 33.46], [0.65, 12.96, 32.65], [1.39, 10.39, 32.58], [2.15, 7.86, 32.47], [3.92, 13.91, 32.34], [3.79, 9.75, 32.32], [3.1, 12.25, 32.34], [2.28, 14.82, 32.24], [1.6, 11.93, 31.37], [0.84, 8.78, 30.45], [4.0, 13.94, 30.54], [4.8, 11.41, 30.75], [4.12, 9.74, 30.52], [1.57, 13.32, 30.22], [3.27, 8.12, 30.29], [2.48, 10.67, 30.28], [0.33, 1.79, 41.24], [2.11, 6.54, 40.55], [2.76, 3.77, 40.5], [3.61, 1.31, 40.58], [0.49, 7.38, 40.54], [0.37, 3.27, 40.29], [4.58, 5.74, 40.27], [1.2, 0.58, 40.3], [2.97, 5.26, 39.52], [2.21, 2.27, 38.64], [0.67, 7.42, 38.62], [1.41, 4.91, 38.58], [0.62, 3.24, 38.43], [3.13, 6.73, 38.27], [4.7, 1.55, 38.28], [3.87, 4.18, 38.23], [3.12, 1.14, 37.45], [4.94, 5.86, 36.62], [0.83, 3.25, 36.59], [1.55, 0.74, 36.58], [3.32, 6.79, 36.43], [3.26, 2.6, 36.28], [2.54, 5.12, 36.28], [4.0, 0.01, 36.24], [0.97, 4.71, 35.44], [0.22, 1.68, 34.63], [3.52, 6.8, 34.57], [4.25, 4.29, 34.58], [3.47, 2.62, 34.42], [1.1, 6.16, 34.23], [2.68, 0.96, 34.28], [1.85, 3.56, 34.24], [1.11, 0.55, 33.42], [2.92, 5.24, 32.65], [3.63, 2.69, 32.57], [4.4, 0.14, 32.54], [1.33, 6.2, 32.34], [1.22, 2.01, 32.26], [0.54, 4.51, 32.31], [4.64, 7.26, 32.23], [3.85, 4.14, 31.37], [3.1, 1.05, 30.67], [1.61, 6.13, 30.52], [2.24, 3.67, 30.58], [1.56, 1.96, 30.43], [4.04, 5.76, 30.54], [0.68, 0.35, 30.3], [4.72, 2.84, 30.3]], "largest_force_eV_per_A": 0.076}, "run_times": ["structure search with the learned potential PET-MAD and D3 (240 atoms): 698 s on 16 vCPUs (AMD EPYC).", "r²SCAN+rVV10 potentials and edges of a bulk crystal in our DFT code (12 atoms): 7 s on 16 vCPUs (AMD EPYC).", "HSE06 band edges of a bulk crystal in our DFT code (12 atoms): 10 s on 16 vCPUs (AMD EPYC).", "r²SCAN+rVV10 relaxation of a slab in our DFT code, 5 runs (96 to 240 atoms): 127 to 3,078 s each on 16 vCPUs (AMD EPYC, Intel Xeon).", "r²SCAN+rVV10 single point of a slab in our DFT code, 2 runs (240 atoms): 282 to 554 s each on 60 vCPUs (AMD EPYC, Intel Xeon).", "r²SCAN+rVV10 single point of a slab in our DFT code, 3 runs (96 to 144 atoms): 155 to 333 s each on 16 vCPUs (AMD EPYC)."]}